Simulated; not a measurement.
{"series": "Adsorption of oxidants on bare α-Al₂O₃(0001)", "what_changes": "the oxidant", "about": "These values are gathered from the members' own records, and the series may have further members that aren't given here. A pair of members is compared in the methods that have both. The methods disagree on it if two put it in opposite orders, each by more than any stated margin, and it's otherwise too close to tell if one is within that margin. Signs are counted likewise. A percentage is null where the mean size is within the margin. Agreement between methods doesn't show that they're right.", "quantities": [{"quantity": "adsorption energy, in eV", "methods_and_checks": ["Plane-wave PAW DFT, with one adsorbate in a periodic slab's cell. A learned potential proposed the poses, r²SCAN+rVV10 relaxed the best, and the other functionals took its lowest structure, which they relaxed again on metals and left as it was elsewhere, so another form may be lower in them. Each value is for the lowest structure found in which the adsorbate stays whole, counted from the clean slab and the free adsorbate, and is negative for binding. A member that reacted in every start, or in effect in its lowest structure, is missing. Reactions weren't searched for and no barrier was calculated, so a member with no remark on a lower product may be only metastable too. Members can also differ in their cell, as each one's coverage shows, and unlike surfaces in their slab's thickness and in how fully they're ended."], "members": [{"member": "H2O", "note": "0.7 per nm²; O bonded to the surface's Al at 1.93 Å", "r²SCAN+rVV10": -1.43, "rev-vdW-DF2": -1.27, "RPBE-D3": -1.16, "HSE06-D3": -1.38, "ωB97M-V": -1.37}, {"member": "H2O2", "note": "0.7 per nm²; O bonded to the surface's Al at 1.93 Å, hydrogen-bonded", "r²SCAN+rVV10": -1.6, "rev-vdW-DF2": -1.44, "RPBE-D3": -1.33, "HSE06-D3": -1.51, "ωB97M-V": -1.52}, {"member": "O2", "note": "0.7 per nm²; O bonded to the surface's Al at 2.15 Å; its class is unchecked against measurements", "r²SCAN+rVV10": -0.32, "rev-vdW-DF2": -0.27, "RPBE-D3": -0.19, "HSE06-D3": -0.23, "ωB97M-V": -0.26}, {"member": "O3", "note": "0.7 per nm²; O bonded to the surface's Al at 1.90 Å", "r²SCAN+rVV10": -1.19, "rev-vdW-DF2": -1.13, "RPBE-D3": -0.96, "HSE06-D3": -0.69, "ωB97M-V": -0.59}, {"member": "N2O", "note": "0.7 per nm²; O bonded to the surface's Al at 2.04 Å", "r²SCAN+rVV10": -0.7, "rev-vdW-DF2": -0.58, "RPBE-D3": -0.49, "HSE06-D3": -0.71, "ωB97M-V": -0.78}, {"member": "CO2", "note": "0.7 per nm²; C bonded to the surface's O at 1.39 Å", "r²SCAN+rVV10": -1.56, "rev-vdW-DF2": -1.38, "RPBE-D3": -1.06, "HSE06-D3": -1.47, "ωB97M-V": -1.54}], "agreement": {"margin": 0.05, "all methods": {"on_each_member's_sign": {"agree": 6, "disagree": 0}, "on_each_pair's_order": {"agree": 12, "disagree": 2, "too_close_to_tell": 1}}, "rev-vdW-DF2 against r²SCAN+rVV10": {"on_each_member's_sign": {"agree": 6, "disagree": 0}, "on_each_pair's_order": {"agree": 14, "disagree": 0, "too_close_to_tell": 1}, "mean_difference": 0.122, "mean_absolute_difference_as_percent_of_the_mean_size": 10.7, "mean_absolute_difference_in_changes_between_members_as_percent_of_their_mean_size": 10.7}, "RPBE-D3 against r²SCAN+rVV10": {"on_each_member's_sign": {"agree": 6, "disagree": 0}, "on_each_pair's_order": {"agree": 13, "disagree": 1, "too_close_to_tell": 1}, "mean_difference": 0.268, "mean_absolute_difference_as_percent_of_the_mean_size": 23.7, "mean_absolute_difference_in_changes_between_members_as_percent_of_their_mean_size": 22.5}, "HSE06-D3 against r²SCAN+rVV10": {"on_each_member's_sign": {"agree": 6, "disagree": 0}, "on_each_pair's_order": {"agree": 13, "disagree": 0, "too_close_to_tell": 2}, "mean_difference": 0.135, "mean_absolute_difference_as_percent_of_the_mean_size": 12.2, "mean_absolute_difference_in_changes_between_members_as_percent_of_their_mean_size": 29.0}, "ωB97M-V against r²SCAN+rVV10": {"on_each_member's_sign": {"agree": 6, "disagree": 0}, "on_each_pair's_order": {"agree": 13, "disagree": 1, "too_close_to_tell": 1}, "mean_difference": 0.123, "mean_absolute_difference_as_percent_of_the_mean_size": 13.2, "mean_absolute_difference_in_changes_between_members_as_percent_of_their_mean_size": 38.8}}}]}